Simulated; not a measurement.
{"formula": "Sc11Sb3O24", "space_group": "P1", "property": "effective masses", "method": {"name": "r²SCAN without spin–orbit coupling or phonons, as the bare bands' conductivity masses, averaged over each edge's carriers at 300 K", "program": "The DFT code and BoltzTraP2 26.3.1", "known_error": "We have no test on bands as narrow as its holes', whose masses depend strongly on the functional, and whose real carriers often hop as small polarons, while in our tests the electrons' masses of 12 semiconductors were 8% off HSE06's."}, "notes": ["A carrier's mass is the harmonic mean over directions.", "The distance to the next band is the least at one k-point, among the states within 0.1 eV of the edge.", "The remaining notes are on the crystal's structure and ground state.", "The gap in r²SCAN is typically 20 to 30% too narrow, by our tests."], "structure": {"cell": {"a": 7.86, "b": 7.888, "c": 7.935, "alpha": 71.56, "beta": 72.62, "gamma": 72.35}, "sites": [["Sc", "1a", 0, 0, 0], ["Sc", "1a", 0.0212, 0.7953, 0.6691], ["Sc", "1a", 0.1818, 0.3536, 0.8816], ["Sc", "1a", 0.218, 0.1567, 0.5544], ["Sc", "1a", 0.3196, 0.9736, 0.214], ["Sc", "1a", 0.5068, 0.5031, 0.4774], ["Sc", "1a", 0.5388, 0.287, 0.1694], ["Sc", "1a", 0.6856, 0.8661, 0.377], ["Sc", "1a", 0.7216, 0.6536, 0.0587], ["Sc", "1a", 0.8344, 0.4632, 0.6965], ["Sc", "1a", 0.895, 0.1862, 0.3487], ["Sb", "1a", 0.1105, 0.583, 0.2764], ["Sb", "1a", 0.4028, 0.6781, 0.8335], ["Sb", "1a", 0.6076, 0.0784, 0.7726], ["O", "1a", 0.0234, 0.3567, 0.4059], ["O", "1a", 0.0244, 0.2385, 0.7824], ["O", "1a", 0.1006, 0.1696, 0.1088], ["O", "1a", 0.1154, 0.9936, 0.4566], ["O", "1a", 0.1883, 0.8123, 0.1583], ["O", "1a", 0.2029, 0.8896, 0.781], ["O", "1a", 0.2497, 0.5113, 0.0394], ["O", "1a", 0.2905, 0.581, 0.6917], ["O", "1a", 0.3346, 0.4387, 0.3627], ["O", "1a", 0.3819, 0.2088, 0.6888], ["O", "1a", 0.4405, 0.0706, 0.364], ["O", "1a", 0.4739, 0.1585, 0.9992], ["O", "1a", 0.5187, 0.8399, 0.9004], ["O", "1a", 0.5278, 0.7498, 0.2784], ["O", "1a", 0.5973, 0.6721, 0.6063], ["O", "1a", 0.6058, 0.4923, 0.9364], ["O", "1a", 0.6953, 0.3051, 0.6351], ["O", "1a", 0.6965, 0.4086, 0.2594], ["O", "1a", 0.7481, 0.9874, 0.5529], ["O", "1a", 0.7803, 0.0863, 0.1882], ["O", "1a", 0.8282, 0.9356, 0.8676], ["O", "1a", 0.8881, 0.7168, 0.1847], ["O", "1a", 0.9379, 0.5627, 0.8614], ["O", "1a", 0.9737, 0.6612, 0.503]], "relaxed_in": "r²SCAN", "starting_structure": "a guess, made by putting other elements into another crystal's structure, and relaxing or resizing it with learned potentials"}, "values": {"electron_mass_mₑ": 1.3, "electron_masses_by_direction_mₑ": {"at 7° from [110]": 0.88, "at 6° from [1−10]": 1.3, "at 8° from the normal to the ab plane": 2.5}, "electron_density_of_states_mass_mₑ": 1.3, "effective_density_of_conduction_states_at_300_K_per_cm3": 3.6e+19, "conduction_bottom_at": "Γ", "distance_to_the_next_conduction_band_eV": 0.94, "hole_mass_mₑ": 4.7, "hole_masses_by_direction_mₑ": {"at 4° from a": 2.5, "at 14° from b": 7.5, "at 2° from the normal to the ab plane": 10}, "hole_density_of_states_mass_mₑ": 8.7, "effective_density_of_valence_states_at_300_K_per_cm3": 6.4e+20, "valence_top_at": "Γ", "distance_to_the_next_valence_band_eV": 0.01}, "ground_state": {"method": "r²SCAN", "program": "dft", "energy_above_hull_meV_per_atom": 0, "magnetic_order": "none"}, "run_times": {"this_property": ["r²SCAN single point with band energies, 5 runs (38 atoms, 3×3×3 k-mesh): from 72 s (bands at 76 k-points) to 3.1 min (bands at 320 k-points) on 16 vCPUs (AMD EPYC), summing to 12 min.", "BoltzTraP2, band interpolation and Boltzmann transport (38 atoms, 10 bands, 602 irreducible k-points): 7 s on 4 vCPUs (Intel Xeon).", "Together these used 3.2 vCPU-hours."]}}